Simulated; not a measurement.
{"series": "Ordered monolayers: R–PO(OH)₂ → RPO₃H* + H*; bare wurtzite ZnO(10-10); 2.98 molecules per nm²", "what_changes": "the tail", "about": "These values are gathered from the members' own records, and the series may have further members that aren't given here. A pair of members is compared in the methods that have both. The methods disagree on it if two put it in opposite orders, each by more than any stated margin, and it's otherwise too close to tell if one is within that margin. Signs are counted likewise. A percentage is null where the mean size is within the margin. Agreement between methods doesn't show that they're right.", "quantities": [{"quantity": "the energy of the equation, per molecule, in eV", "methods_and_checks": ["Plane-wave PAW DFT in VASP 6.6.1, at 0 K with no vibrations. rev-vdW-DF2 relaxed the structures, and r²SCAN+rVV10, optB88-vdW and BEEF-vdW are single points on those. These calculations missed our marks against measured monolayers, as their changes of work function are off by 69 to 87%, mostly too negative, and their energies are unchecked. A second, harder search of 55 random layers found a packing over 0.1 eV lower for 3 of them, by up to 0.3 eV (16%). It moved their changes of work function, which depend strongly on the packing, by about 0.14 eV (12%) on average, and by up to 1.6 eV."], "members": [{"member": "R = ethyl", "rev-vdW-DF2": -3.43, "r²SCAN+rVV10": -3.73, "optB88-vdW": -3.64, "BEEF-vdW": -3.06}, {"member": "R = butyl", "rev-vdW-DF2": -3.53, "r²SCAN+rVV10": -3.81, "optB88-vdW": -3.79, "BEEF-vdW": -3.18}, {"member": "R = 1H,1H,2H,2H-perfluorohexyl", "rev-vdW-DF2": -3.75, "r²SCAN+rVV10": -4.11, "optB88-vdW": -4.15, "BEEF-vdW": -3.51}, {"member": "R = pentafluorophenyl", "rev-vdW-DF2": -3.56, "r²SCAN+rVV10": -3.89, "optB88-vdW": -3.86, "BEEF-vdW": -3.27}, {"member": "R = phenyl", "rev-vdW-DF2": -3.52, "r²SCAN+rVV10": -3.82, "optB88-vdW": -3.76, "BEEF-vdW": -3.17}, {"member": "R = benzyl", "rev-vdW-DF2": -3.64, "r²SCAN+rVV10": -3.98, "optB88-vdW": -3.95, "BEEF-vdW": -3.22}, {"member": "R = octyl", "rev-vdW-DF2": -3.78, "r²SCAN+rVV10": -4.05, "optB88-vdW": -4.16, "BEEF-vdW": -3.44}, {"member": "R = 1H,1H,2H,2H-perfluorodecyl", "rev-vdW-DF2": -3.97, "r²SCAN+rVV10": -4.37, "optB88-vdW": -4.53, "BEEF-vdW": -3.83}, {"member": "R = 11-aminoundecyl", "rev-vdW-DF2": -4.08, "r²SCAN+rVV10": -4.34, "optB88-vdW": -4.57, "BEEF-vdW": -3.71}, {"member": "R = 11-hydroxyundecyl", "rev-vdW-DF2": -4.02, "r²SCAN+rVV10": -4.29, "optB88-vdW": -4.5, "BEEF-vdW": -3.64}, {"member": "R = undec-10-enyl", "rev-vdW-DF2": -3.95, "r²SCAN+rVV10": -4.24, "optB88-vdW": -4.41, "BEEF-vdW": -3.59}, {"member": "R = undecyl", "rev-vdW-DF2": -3.96, "r²SCAN+rVV10": -4.24, "optB88-vdW": -4.45, "BEEF-vdW": -3.52}, {"member": "R = 12,12,12-trifluorododecyl", "rev-vdW-DF2": -4.12, "r²SCAN+rVV10": -4.4, "optB88-vdW": -4.65, "BEEF-vdW": -3.78}, {"member": "R = biphenyl-4-yl", "rev-vdW-DF2": -3.78, "r²SCAN+rVV10": -4.08, "optB88-vdW": -4.16, "BEEF-vdW": -3.44}, {"member": "R = dodecyl", "rev-vdW-DF2": -4.08, "r²SCAN+rVV10": -4.34, "optB88-vdW": -4.58, "BEEF-vdW": -3.72}, {"member": "R = octadecyl", "rev-vdW-DF2": -4.51, "r²SCAN+rVV10": -4.87, "optB88-vdW": -5.27, "BEEF-vdW": -3.83}], "agreement": {"margin": 0.1, "all methods": {"on_each_member's_sign": {"agree": 16, "disagree": 0}, "on_each_pair's_order": {"agree": 82, "disagree": 2, "too_close_to_tell": 36}}, "r²SCAN+rVV10 against rev-vdW-DF2": {"on_each_member's_sign": {"agree": 16, "disagree": 0}, "on_each_pair's_order": {"agree": 90, "disagree": 0, "too_close_to_tell": 30}, "mean_difference": -0.305, "mean_absolute_difference_as_percent_of_the_mean_size": 7.9, "mean_absolute_difference_in_changes_between_members_as_percent_of_their_mean_size": 14.1}, "optB88-vdW against rev-vdW-DF2": {"on_each_member's_sign": {"agree": 16, "disagree": 0}, "on_each_pair's_order": {"agree": 97, "disagree": 0, "too_close_to_tell": 23}, "mean_difference": -0.422, "mean_absolute_difference_as_percent_of_the_mean_size": 10.9, "mean_absolute_difference_in_changes_between_members_as_percent_of_their_mean_size": 49.4}, "BEEF-vdW against rev-vdW-DF2": {"on_each_member's_sign": {"agree": 16, "disagree": 0}, "on_each_pair's_order": {"agree": 88, "disagree": 2, "too_close_to_tell": 30}, "mean_difference": 0.361, "mean_absolute_difference_as_percent_of_the_mean_size": 9.4, "mean_absolute_difference_in_changes_between_members_as_percent_of_their_mean_size": 32.9}}}, {"quantity": "the change of work function, in eV", "methods_and_checks": ["Plane-wave PAW DFT in VASP 6.6.1, at 0 K with no vibrations. rev-vdW-DF2 relaxed the structures, and r²SCAN+rVV10, optB88-vdW and BEEF-vdW are single points on those. These calculations missed our marks against measured monolayers, as their changes of work function are off by 69 to 87%, mostly too negative, and their energies are unchecked. A second, harder search of 55 random layers found a packing over 0.1 eV lower for 3 of them, by up to 0.3 eV (16%). It moved their changes of work function, which depend strongly on the packing, by about 0.14 eV (12%) on average, and by up to 1.6 eV."], "members": [{"member": "R = ethyl", "rev-vdW-DF2": -0.59, "r²SCAN+rVV10": -0.5, "optB88-vdW": -0.59, "BEEF-vdW": -0.47}, {"member": "R = butyl", "rev-vdW-DF2": -0.52, "r²SCAN+rVV10": -0.43, "optB88-vdW": -0.51, "BEEF-vdW": -0.4}, {"member": "R = 1H,1H,2H,2H-perfluorohexyl", "rev-vdW-DF2": 0.88, "r²SCAN+rVV10": 0.98, "optB88-vdW": 0.89, "BEEF-vdW": 1.01}, {"member": "R = pentafluorophenyl", "rev-vdW-DF2": 0.92, "r²SCAN+rVV10": 0.99, "optB88-vdW": 0.94, "BEEF-vdW": 1.06}, {"member": "R = phenyl", "rev-vdW-DF2": -0.72, "r²SCAN+rVV10": -0.64, "optB88-vdW": -0.72, "BEEF-vdW": -0.6}, {"member": "R = benzyl", "rev-vdW-DF2": -0.33, "r²SCAN+rVV10": -0.24, "optB88-vdW": -0.33, "BEEF-vdW": -0.23}, {"member": "R = octyl", "rev-vdW-DF2": -0.61, "r²SCAN+rVV10": -0.52, "optB88-vdW": -0.61, "BEEF-vdW": -0.49}, {"member": "R = 1H,1H,2H,2H-perfluorodecyl", "rev-vdW-DF2": 1.15, "r²SCAN+rVV10": 1.26, "optB88-vdW": 1.17, "BEEF-vdW": 1.29}, {"member": "R = 11-aminoundecyl", "rev-vdW-DF2": -1.38, "r²SCAN+rVV10": -1.31, "optB88-vdW": -1.37, "BEEF-vdW": -1.24}, {"member": "R = 11-hydroxyundecyl", "rev-vdW-DF2": -1.27, "r²SCAN+rVV10": -1.19, "optB88-vdW": -1.26, "BEEF-vdW": -1.14}, {"member": "R = undec-10-enyl", "rev-vdW-DF2": -0.45, "r²SCAN+rVV10": -0.36, "optB88-vdW": -0.45, "BEEF-vdW": -0.34}, {"member": "R = undecyl", "rev-vdW-DF2": -0.59, "r²SCAN+rVV10": -0.5, "optB88-vdW": -0.59, "BEEF-vdW": -0.48}, {"member": "R = 12,12,12-trifluorododecyl", "rev-vdW-DF2": 0.09, "r²SCAN+rVV10": 0.18, "optB88-vdW": 0.09, "BEEF-vdW": 0.2}, {"member": "R = biphenyl-4-yl", "rev-vdW-DF2": -0.55, "r²SCAN+rVV10": -0.47, "optB88-vdW": -0.56, "BEEF-vdW": -0.46}, {"member": "R = dodecyl", "rev-vdW-DF2": -0.62, "r²SCAN+rVV10": -0.53, "optB88-vdW": -0.61, "BEEF-vdW": -0.5}, {"member": "R = octadecyl", "rev-vdW-DF2": -0.56, "r²SCAN+rVV10": -0.48, "optB88-vdW": -0.56, "BEEF-vdW": -0.45}], "agreement": {"margin": 0.3, "all methods": {"on_each_member's_sign": {"agree": 14, "disagree": 0, "too_close_to_tell": 2}, "on_each_pair's_order": {"agree": 72, "disagree": 0, "too_close_to_tell": 48}}, "r²SCAN+rVV10 against rev-vdW-DF2": {"on_each_member's_sign": {"agree": 14, "disagree": 0, "too_close_to_tell": 2}, "on_each_pair's_order": {"agree": 72, "disagree": 0, "too_close_to_tell": 48}, "mean_difference": 0.0869, "mean_absolute_difference_as_percent_of_the_mean_size": 12.4, "mean_absolute_difference_in_changes_between_members_as_percent_of_their_mean_size": 1.4}, "optB88-vdW against rev-vdW-DF2": {"on_each_member's_sign": {"agree": 15, "disagree": 0, "too_close_to_tell": 1}, "on_each_pair's_order": {"agree": 72, "disagree": 0, "too_close_to_tell": 48}, "mean_difference": 0.005, "mean_absolute_difference_as_percent_of_the_mean_size": 0.9, "mean_absolute_difference_in_changes_between_members_as_percent_of_their_mean_size": 1.1}, "BEEF-vdW against rev-vdW-DF2": {"on_each_member's_sign": {"agree": 14, "disagree": 0, "too_close_to_tell": 2}, "on_each_pair's_order": {"agree": 72, "disagree": 0, "too_close_to_tell": 48}, "mean_difference": 0.119, "mean_absolute_difference_as_percent_of_the_mean_size": 17.0, "mean_absolute_difference_in_changes_between_members_as_percent_of_their_mean_size": 2.1}}}]}